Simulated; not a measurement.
{"formula": "Lu15YO24", "space_group": "C2", "property": "orbital make-up of the electronic states", "method": {"name": "r²SCAN, with Löwdin's projections of the states", "program": "our DFT code", "known_error": "In our tests on 61 crystals, our DFT code and VASP agreed within 0.05 eV on a centre and 1 point on a share nine times in ten, but another choice of orbitals often changes a share by 10 to 60% of itself, and typically moves a centre by 0.1 eV, or by 0.3 for an early metal's d and 0.7 for a metal's p."}, "notes": ["Our DFT code projects the states on free atoms' orbitals, made orthogonal by Löwdin's method, and our own script averages over energy, so counts and shares are approximate.", "A shell's centre is the mean energy of the middle 80% of its filled states, over all its element's atoms, and its marks are the means around their 10% and 90% points. Its count includes its share of the bonds, so a formally empty shell has one too.", "What a shell has below the lowest energy that is counted, as in the 2s bands of N, O and F, is left out, so its count can be short.", "Energies are from the valence-band top, and states are counted down to −12 eV. A shell may have gaps between its marks, so its centre is a mean and needn't be a level. Weight in a distant band can pull a mark far out, and the centre too.", "The shares of the highest filled and the lowest empty state are means over any states that are degenerate with them. Those within 0.3 eV can differ, since a flatter band nearby can outweigh that state.", "The d shells of Lu and Y are wide enough to take in part of the neighbours' states, so their weight in the filled states can be too high.", "r²SCAN puts Lu's filled 4f levels too high, so their centre is too shallow, and their share of the highest filled states can be too high.", "These states are calculated without spin–orbit coupling, which would split Lu 4f.", "The remaining notes are on the crystal's structure and ground state.", "The gap in r²SCAN is typically 20 to 30% too narrow, by our tests."], "caution": "Some of these results are doubtful; see the notes after them.", "structure": {"cell": {"a": 14.66, "b": 10.375, "c": 10.372, "beta": 134.95}, "sites": [["Lu", "2a", 0, -0.0003, 0], ["Lu", "2a", 0, 0.5, 0], ["Lu", "2b", 0, 0.0663, 0.5], ["Lu", "4c", 0.0331, 0.2822, 0.7838], ["Lu", "4c", 0.0337, 0.7836, 0.2833], ["Lu", "4c", 0.2493, 0.0326, 0.0319], ["Lu", "4c", 0.2496, 0.0333, 0.5332], ["Lu", "4c", 0.2494, 0.2836, 0.2493], ["Lu", "4c", 0.2492, 0.7821, 0.2484], ["Y", "2b", 0, 0.5653, 0.5], ["O", "4c", 0.1083, 0.1531, 0.0111], ["O", "4c", 0.1082, 0.653, 0.2055], ["O", "4c", 0.1083, 0.9131, 0.511], ["O", "4c", 0.1104, 0.4108, 0.71], ["O", "4c", 0.1192, 0.8808, 0.9778], ["O", "4c", 0.1201, 0.1859, 0.4789], ["O", "4c", 0.1199, 0.381, 0.2618], ["O", "4c", 0.1214, 0.6862, 0.7648], ["O", "4c", 0.1522, 0.1404, 0.7821], ["O", "4c", 0.1522, 0.4247, 0.0227], ["O", "4c", 0.1531, 0.9247, 0.2829], ["O", "4c", 0.1549, 0.6437, 0.5235]], "relaxed_in": "r²SCAN", "starting_structure": "a guess, made by putting other elements into another crystal's structure, and relaxing or resizing it with learned potentials"}, "values": {"filled_shells": {"Lu 5d": {"electrons_per_atom": 1.2, "centre_eV": -2.6, "lower_mark_eV": -3.7, "upper_mark_eV": -1.1}, "Lu 4f": {"electrons_per_atom": 14.0, "centre_eV": -1.64, "lower_mark_eV": -2.2, "upper_mark_eV": -1.1}, "Y 4d": {"electrons_per_atom": 1.2, "centre_eV": -2.56, "lower_mark_eV": -3.6, "upper_mark_eV": -1.1}, "O 2p": {"electrons_per_atom": 4.9, "centre_eV": -2.07, "lower_mark_eV": -3.4, "upper_mark_eV": -0.5}}, "shares_within_0.3_eV_of_the_valence_band_top_percent": {"O 2p": 70, "Lu 4f": 26, "Lu 5d": 2, "the rest": 2}, "shares_within_0.3_eV_of_the_conduction_band_bottom_percent": {"Lu 5d": 18, "O 2p": 7, "Y 4d": 1, "the rest": 73}, "shares_of_the_highest_filled_state_percent": {"O 2p": 73, "Lu 4f": 24, "Lu 5d": 1, "the rest": 2}, "shares_of_the_lowest_empty_state_percent": {"Lu 5d": 16, "O 2p": 5, "Y 4d": 1, "the rest": 78}}, "ground_state": {"method": "r²SCAN", "program": "our DFT code", "energy_above_hull_meV_per_atom": 1, "magnetic_order": "none"}, "notes_on_the_results": {"notes": ["The rest of the states lies in shells that aren't named, such as most elements' outer s, or in no orbital, as between the atoms. At the conduction-band bottom it is so large that the named shells are a poor description. Most metals' empty p shells aren't projected on, so their neighbours' counts and shares take in part of that weight."]}, "run_times": {"this_property": ["Our DFT code, r²SCAN single point with density of states (40 atoms, 4×4×4 k-mesh, 8×8×8 k-mesh for the density of states): 16 min on 16 vCPUs (AMD EPYC)."]}}